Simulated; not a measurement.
{"formula": "TlHIF7", "space_group": "P-1", "property": "orbital make-up of the electronic states", "method": {"name": "r²SCAN, with Löwdin's projections of the states", "program": "our DFT code", "known_error": "In our tests on 61 crystals, our DFT code and VASP agreed within 0.05 eV on a centre and 1 point on a share nine times in ten, but another choice of orbitals often changes a share by 10 to 60% of itself, and typically moves a centre by 0.1 eV, or by 0.3 for an early metal's d and 0.7 for a metal's p."}, "notes": ["Our DFT code projects the states on free atoms' orbitals, made orthogonal by Löwdin's method, and our own script averages over energy, so counts and shares are approximate.", "A shell's centre is the mean energy of the middle 80% of its filled states, over all its element's atoms, and its marks are the means around their 10% and 90% points. Its count includes its share of the bonds, so a formally empty shell has one too.", "What a shell has below the lowest energy that is counted, as in the 2s bands of N, O and F, is left out, so its count can be short.", "Energies are from the valence-band top, and states are counted down to −12 eV, or −17 for Tl 6s. A shell may have gaps between its marks, so its centre is a mean and needn't be a level. Weight in a distant band can pull a mark far out, and the centre too.", "The shares of the highest filled and the lowest empty state are means over any states that are degenerate with them. Those within 0.3 eV can differ, since a flatter band nearby can outweigh that state.", "The rest of the states lies in shells that aren't named, such as most elements' outer s, or in no orbital, as between the atoms.", "These states are calculated without spin–orbit coupling, which would split I 5p and Tl 6p.", "The remaining notes are on the crystal's structure and ground state.", "The gap of a halide in r²SCAN is typically 25 to 35% too narrow, by our tests.", "With spin–orbit coupling a gap in r²SCAN is usually too narrow, so it needn't be nearer the real one than the gap without."], "structure": {"cell": {"a": 5.117, "b": 7.998, "c": 8.226, "alpha": 109.55, "beta": 104.88, "gamma": 92.29}, "sites": [["Tl", "2i", 0.1761, 0.3355, 0.2499], ["H", "2i", 0.1865, 0.7099, 0.5529], ["I", "2i", 0.3107, 0.1507, 0.745], ["F", "2i", 0.0525, 0.835, 0.5312], ["F", "2i", 0.117, 0.34, 0.8517], ["F", "2i", 0.2208, 0.0333, 0.8986], ["F", "2i", 0.2796, 0.6063, 0.5815], ["F", "2i", 0.3983, 0.9943, 0.2882], ["F", "2i", 0.4225, 0.7256, 0.0392], ["F", "2i", 0.4946, 0.3154, 0.672]], "relaxed_in": "r²SCAN", "starting_structure": "a guess, made by putting other elements into another crystal's structure, and relaxing or resizing it with learned potentials"}, "values": {"filled_shells": {"Tl 6s": {"electrons_per_atom": 2.0, "centre_eV": -1.21, "lower_mark_eV": -3.8, "upper_mark_eV": -0.1}, "Tl 6p": {"electrons_per_atom": 0.3, "centre_eV": -3.0, "lower_mark_eV": -5.6, "upper_mark_eV": -0.8}, "H 1s": {"electrons_per_atom": 0.3, "centre_eV": -6.02, "lower_mark_eV": -6.7, "upper_mark_eV": -5.0}, "I 5p": {"electrons_per_atom": 1.8, "centre_eV": -6.42, "lower_mark_eV": -6.8, "upper_mark_eV": -2.8}, "F 2p": {"electrons_per_atom": 5.5, "centre_eV": -3.17, "lower_mark_eV": -6.0, "upper_mark_eV": -1.5}}, "shares_within_0.3_eV_of_the_valence_band_top_percent": {"Tl 6s": 53, "F 2p": 40, "I 5p": 1, "Tl 6p": 1, "the rest": 4}, "shares_within_0.3_eV_of_the_conduction_band_bottom_percent": {"I 5p": 50, "F 2p": 29, "Tl 6p": 9, "the rest": 12}, "shares_of_the_highest_filled_state_percent": {"F 2p": 47, "Tl 6s": 42, "I 5p": 3, "Tl 6p": 1, "the rest": 7}, "shares_of_the_lowest_empty_state_percent": {"I 5p": 49, "F 2p": 26, "Tl 6p": 13, "the rest": 12}}, "ground_state": {"method": "r²SCAN", "program": "our DFT code", "energy_above_hull_meV_per_atom": 0, "magnetic_order": "none"}, "run_times": {"this_property": ["Our DFT code, r²SCAN single point with density of states (20 atoms, 80 k-points, 768-point k-mesh for the density of states): 2.4 min on 16 vCPUs (Intel Xeon)."]}}